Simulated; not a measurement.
{"formula": "YPd3Si", "space_group": "P4mm", "property": "Bader charges", "method": {"name": "r²SCAN, with Bader's analysis of the density", "program": "our DFT code", "known_error": "In our tests on over 100 crystals, our DFT code's and VASP's mean charges of an element differed by 0.01 e in the median, and by about 0.3 e at most, in perchlorates, where our DFT code's match a calculation with all the electrons."}, "notes": ["Sites are numbered by element in the order of the structure's list, and are given only where an element's atoms differ by 0.05 e or more.", "A Bader charge is not an oxidation state: in a salt it's usually smaller, and in an alloy it also counts how the atoms share the space.", "Our own script averages the atoms' charges, and gives any maximum of the density on a bond between two like atoms of a non-metal or metalloid to those atoms.", "Electrons between the atoms, as in an electride, count as an atom's unless the density has a maximum there."], "structure": {"cell": {"a": 4.044, "c": 5.387}, "sites": [["Y", "1a", 0, 0, 0], ["Pd", "1b", 0.5, 0.5, 0.1562], ["Pd", "2c", 0.5, 0, 0.5015], ["Si", "1b", 0.5, 0.5, 0.7318]], "relaxed_in": "r²SCAN", "starting_structure": "a guess, made by putting other elements into a structure that a learned potential had relaxed, and scaling its cell"}, "values": {"mean_charges_e": {"Y": 1.85, "Pd": -0.87, "Si": 0.75}, "charges_of_unlike_sites_e": {"Pd1": -1.14, "Pd2": -0.73}, "mean_basin_volumes_Å3": {"Y": 15.2, "Pd": 20.2, "Si": 12.3}}, "ground_state": {"method": "r²SCAN", "program": "our DFT code", "energy_above_hull_meV_per_atom": 54, "magnetic_order": "none"}, "run_times": {"this_property": ["Our DFT code, r²SCAN single point with Bader charges (5 atoms, 972 k-points): 17 s on 4 vCPUs (AMD EPYC)."]}}